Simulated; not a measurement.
{"formula": "FrEuCl3", "space_group": "P4/mbm", "property": "orbital make-up of the electronic states", "method": {"name": "r²SCAN+rVV10, with Löwdin's projections of the states", "program": "our DFT code", "known_error": "In our tests on 61 crystals, our DFT code and VASP agreed within 0.05 eV on a centre and 1 point on a share nine times in ten, but another choice of orbitals often changes a share by 10 to 60% of itself, and typically moves a centre by 0.1 eV, or by 0.3 for an early metal's d and 0.7 for a metal's p."}, "notes": ["Our DFT code projects the states on free atoms' orbitals, made orthogonal by Löwdin's method, and our own script averages over energy, so counts and shares are approximate.", "A shell's centre is the mean energy of the middle 80% of its filled states, over all its element's atoms, and its marks are the means around their 10% and 90% points. Its count includes its share of the bonds, so a formally empty shell has one too.", "Energies are from the valence-band top, and states are counted down to −12 eV, or −17 for Eu 5d and Cl 3p. A shell may have gaps between its marks, so its centre is a mean and needn't be a level. Weight in a distant band can pull a mark far out, and the centre too.", "The shares of the highest filled and the lowest empty state are means over any states that are degenerate with them. Those within 0.3 eV can differ, since a flatter band nearby can outweigh that state.", "The d shell of Eu is wide enough to take in part of the neighbours' states, so its weight in the filled states can be too high.", "These states are calculated without spin–orbit coupling, which would split Eu 4f.", "The remaining notes are on the crystal's structure and ground state.", "Nearly all the compounds of Fr from which the hull is built are copies of like elements' compounds, so a missing competing phase is likelier than usual.", "r²SCAN can make the volume of a compound of divalent Eu 5% too small.", "r²SCAN puts europium's filled 4f states too high, so the real gap may be much wider than r²SCAN's.", "With spin–orbit coupling a gap in r²SCAN+rVV10 is usually too narrow, so it needn't be nearer the real one than the gap without.", "r²SCAN+rVV10 can choose the wrong magnetic order, or give one to a crystal that really has none."], "caution": "Some of these results are doubtful; see the notes after them.", "structure": {"cell": {"a": 7.832, "c": 5.655}, "sites": [["Fr", "2c", 0, 0.5, 0.5], ["Eu", "2a", 0, 0, 0], ["Cl", "2b", 0, 0, 0.5], ["Cl", "4g", 0.2066, 0.7066, 0]], "relaxed_in": "r²SCAN+rVV10", "starting_structure": "a guess, made by putting other elements into another crystal's structure, with its cell estimated from like compounds, by learned potentials and a fit to DFT's volumes"}, "values": {"filled_shells": {"Eu 5d": {"electrons_per_atom": 0.9, "centre_eV": -5.74, "lower_mark_eV": -7.2, "upper_mark_eV": -5.2}, "Eu 4f": {"electrons_per_atom": 7.0, "centre_eV": -0.13, "lower_mark_eV": -0.2, "upper_mark_eV": -0.1}, "Cl 3p": {"electrons_per_atom": 5.5, "centre_eV": -5.37, "lower_mark_eV": -6.1, "upper_mark_eV": -4.8}}, "shares_within_0.3_eV_of_the_valence_band_top_percent": {"Eu 4f": 99, "Cl 3p": 1}, "shares_within_0.3_eV_of_the_conduction_band_bottom_percent": {"Eu 5d": 3, "Cl 3p": 1, "the rest": 96}, "shares_of_the_highest_filled_state_percent": {"Eu 4f": 97, "Cl 3p": 3}, "shares_of_the_lowest_empty_state_percent": {"the rest": 100}, "other_spins_edge_below_the_valence_band_top_eV": 4.67, "other_spins_edge_above_the_conduction_band_bottom_eV": 0.11, "top_and_bottom_have_opposite_spins": false}, "ground_state": {"method": "r²SCAN+rVV10", "program": "our DFT code", "energy_above_hull_meV_per_atom": 0, "magnetic_order": "ferromagnetic"}, "notes_on_the_results": {"notes": ["The rest of the states lies in shells that aren't named, such as most elements' outer s, or in no orbital, as between the atoms. At the conduction-band bottom it is so large that the named shells are a poor description. Most metals' empty p shells aren't projected on, so their neighbours' counts and shares take in part of that weight."]}, "run_times": {"this_property": ["Our DFT code, r²SCAN+rVV10 single point with density of states (10 atoms, 80 k-points, 490-point k-mesh for the density of states, spin-polarised): 43 s on 16 vCPUs (Intel Xeon)."]}}